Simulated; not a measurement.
{"series": "Local modes of P_N–P_N in wurtzite GaN, by charge", "what_changes": "the charge", "about": "These values are gathered from the members' own records, and the series may have further members that aren't given here. A pair of members is compared in the methods that have both. The methods disagree on it if two put it in opposite orders, each by more than any stated margin, and it's otherwise too close to tell if one is within that margin. Signs are counted likewise. A percentage is null where the mean size is within the margin. Agreement between methods doesn't show that they're right.", "quantities": [{"quantity": "the harmonic wavenumber of the highest local vibrational mode of the defect's light atoms and their neighbours, in cm⁻¹", "methods_and_checks": ["Plane-wave PAW DFT in VASP, by finite displacements, in cells of 64 to 224 sites. Each method relaxes the defect itself, on one fixed lattice. A mode counts as local only outside the host's phonon bands, so a defect with none may still vibrate faster than one whose mode lies in a gap between them. Another method's value is for the mode that is highest in r²SCAN, though it may not be that method's own highest. It's r²SCAN's value times their ratio, which may be from a smaller cell or fewer k-points. A small v is a vacancy. For modes of heavier atoms, r²SCAN passed a check against 45 measured lines in semiconductors, with none in an oxide. It found no mode for one. Its harmonic values of the rest were 2.0% off on average and 9% at worst, and its changes between defects in one host were 8% off, with the right sign in 269 of the 270 that were over 3%. HSE06 was about 2% off, and PBEsol and RPBE 3 to 4% too low."], "members": [{"member": "0", "note": "In r²SCAN it lies in the gap between the host's phonon bands, from 342 to 538 cm⁻¹. The light atom with the largest share is P (56%), which is nearest to Ga at 2.18 Å and Ga at 2.19 Å. It probably has at least one mode outside the host's bands that wasn't calculated, and so isn't listed.", "r²SCAN": 496.0, "HSE06": 493.0, "PBEsol": 480.0, "RPBE": 488.0}, {"member": "+2", "note": "In r²SCAN it lies in the gap between the host's phonon bands, from 342 to 538 cm⁻¹. The light atom with the largest share is P (42%), which is nearest to Ga at 2.25 Å and Ga at 2.25 Å.", "r²SCAN": 480.0, "HSE06": 484.0, "PBEsol": 467.0, "RPBE": 474.0}], "agreement": {"margin": 10.0, "all methods": {"on_each_member's_sign": {"agree": 2, "disagree": 0}, "on_each_pair's_order": {"agree": 0, "disagree": 0, "too_close_to_tell": 1}}, "HSE06 against r²SCAN": {"on_each_member's_sign": {"agree": 2, "disagree": 0}, "on_each_pair's_order": {"agree": 0, "disagree": 0, "too_close_to_tell": 1}, "mean_difference": 0.5, "mean_absolute_difference_as_percent_of_the_mean_size": 0.7, "mean_absolute_difference_in_changes_between_members_as_percent_of_their_mean_size": 43.8}, "PBEsol against r²SCAN": {"on_each_member's_sign": {"agree": 2, "disagree": 0}, "on_each_pair's_order": {"agree": 1, "disagree": 0}, "mean_difference": -14.5, "mean_absolute_difference_as_percent_of_the_mean_size": 3.0, "mean_absolute_difference_in_changes_between_members_as_percent_of_their_mean_size": 18.8}, "RPBE against r²SCAN": {"on_each_member's_sign": {"agree": 2, "disagree": 0}, "on_each_pair's_order": {"agree": 1, "disagree": 0}, "mean_difference": -7.0, "mean_absolute_difference_as_percent_of_the_mean_size": 1.4, "mean_absolute_difference_in_changes_between_members_as_percent_of_their_mean_size": 12.5}}}]}